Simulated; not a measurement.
{"formula": "MgHf3Mn2", "space_group": "P4/mmm", "property": "Bader charges", "method": {"name": "r²SCAN, with Bader's analysis of the density", "program": "our DFT code", "known_error": "In our tests on over 100 crystals, our DFT code's and VASP's mean charges of an element differed by 0.01 e in the median, and by about 0.3 e at most, in perchlorates, where our DFT code's match a calculation with all the electrons."}, "notes": ["Sites are numbered by element in the order of the structure's list, and are given only where an element's atoms differ by 0.05 e or more.", "A Bader charge is not an oxidation state: in a salt it's usually smaller, and in an alloy it also counts how the atoms share the space.", "Our own script averages the atoms' charges, and gives any maximum of the density on a bond between two like atoms of a non-metal or metalloid to those atoms.", "Electrons between the atoms, as in an electride, count as an atom's unless the density has a maximum there.", "The values leave out spin–orbit coupling."], "caution": "Some of these results are doubtful; see the notes after them.", "values": {"mean_charges_e": {"Mg": null, "Hf": 0.68, "Mn": -1.45}, "charges_of_unlike_sites_e": {"Hf1": 1.24, "Hf2": 0.41}, "mean_basin_volumes_Å3": {"Mg": 10.6, "Hf": 19.2, "Mn": 19.0}, "electrons_outside_the_atoms_per_formula_unit": null}, "structure": {"cell": {"a": 3.176, "c": 10.68}, "sites": [["Mg", "1a", 0, 0, 0], ["Hf", "1d", 0.5, 0.5, 0.5], ["Hf", "2h", 0.5, 0.5, 0.2146], ["Mn", "2g", 0, 0, 0.3447]], "relaxed_in": "r²SCAN", "starting_structure": "a guess, made by putting other elements into a known structure and scaling its cell"}, "ground_state": {"method": "r²SCAN", "program": "our DFT code", "energy_above_hull_meV_per_atom": 127, "magnetic_order": "none"}, "notes_on_the_results": {"notes": ["The density has maxima away from the nuclei, whose 0.18 electrons per formula unit belong to no atom.", "Some are so faint that a small change of the density could remove them. Mg has +1.04 e with them and about +0.85 without, so its charge is not settled."]}, "run_times": {"this_property": ["Our DFT code, r²SCAN single point with Bader charges (6 atoms, 768 k-points): 28 s on 4 vCPUs (AMD EPYC)."]}}